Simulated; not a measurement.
{"series": "Thermal ALD on CoSi₂(111) with SiH3CH3", "what_changes": "the metal's precursor", "about": "These values are gathered from the members' own records, and the series may have further members that aren't given here. A pair of members is compared in the methods that have both. The methods disagree on it if two put it in opposite orders, each by more than any stated margin, and it's otherwise too close to tell if one is within that margin. Signs are counted likewise. A percentage is null where the mean size is within the margin. Agreement between methods doesn't show that they're right.", "quantities": [{"quantity": "the lowest temperature at which the film grows, limited or not, in K", "methods_and_checks": ["Our own mean-field simulations of thermal ALD on one face of the film, every 25 °C from 50 to 650 °C, with rate constants from plane-wave DFT: rev-vdW-DF2's structures and vibrations, and each functional's single points. The model has only the film's own surface and buries free carbon only where a quantity says so, so it can miss the decomposition that ends a real window. It assumes that by-products never return, so that an uphill cycle can run, that a dose of Si or B limits itself, and that just one layer of a compound film can react in a cycle, and mixes freely. It also assumes that H and a co-reactant's own species don't crowd the precursor's, though in DFT's layers they do. Many windows rest on that, so a note gives rev-vdW-DF2's value with shared crowding where it differs. Each cycle has its own list of steps, whose choice can change a carbon-bearing precursor's growth hundreds of times, and decide whether there is any. A full layer can jam, since a step's products need their whole size in it, which can give a false lack of growth. Growth can be very sensitive to those sizes: making one residue 7% smaller cut one cycle's a hundredfold, and giving fragments that differ only in H their own sizes, in place of one, moved some onsets by over 200 K, in several functionals alike. Growth counts as the film's where it's near its composition, the precursor doesn't go on depositing with its residues, and no one foreign solid stays favoured, with over one atom a nm² of its foreign elements on the face, through all the doses (in unlimited growth, the precursor's) of the last cycle, or of most of the last ones where they swing. One usually is after some dose, so a real film may be impure. Growth doesn't count as self-limited where a longer dose of the precursor, or of a co-reactant with Al or Zn, was found to raise the deposit steeply, to several layers. All four functionals put every checked deposition from a halide, a carbonyl or RuO4 too far uphill, by about half of its enthalpy's mean size, so a lack of growth, or etching, may be false even where they agree. This model missed our pass mark against published processes (70% of each outcome right, and temperatures within 50 K, better than guessing their median and 75% in order). So did an earlier version, whose cases guided its changes. It ran at its own doses, on flat faces, and is fitted to no case, but wasn't built blind to any. Growth counted, self-limited or not, at any temperature that the paper tried, unless one foreign solid stayed favoured. The figures are rev-vdW-DF2's. Its new cases are too few for a pass. Of 6 processes that grew the metal, it grew it in 3, but all of those are just old cases with one more dose. In 6 that grew an oxide or a nitride, it grew no metal, but nothing else either. For 7 precursors, its temperatures of decomposition were a mean 219 K from the published ones (42% of the absolute temperature; +162 K with its sign), or 120 K (23%; +40 K) if their carbon can become graphite, against 85 K for guessing their median. Many of the published ones are only upper bounds, and one is disputed. On the old cases, which are no test of the changes, it grew the metal in 19 of the 24 that did (RPBE in 4, and rev-vdW-DF2 in 2 if every adsorbate crowds every other), and wrongly in 3 of the 11 that didn't. It was off by 78 K (16%; +58 K) in 18 lowest reported temperatures of growth, against 47 K for guessing, and by 267 K (50%; +255 K) in 8 of decomposition, or 126 K (24%; +37 K) with graphite, against 86 K. Temperatures outside 50 to 650 °C count as those ends, and without graphite 9 of the 15 precursors didn't decompose below 650 °C. Most of the processes that grew the metal burn the ligands of Ru, Rh or Ir, and none confirms the model's growth from a chloride, or of a silicide or an aluminide. The model also missed our pass mark on published processes for Co, Cu, Ni, Pt, W and four nitrides, with no silicide or aluminide among them. They were listed beforehand, but the model was then changed after runs on closely related cycles, and a few weren't calculated. In rev-vdW-DF2 it grew the metal in 13 of 15 that did (7 if every adsorbate crowds every other, and 4 in RPBE), though two of those were only a Cu precursor's own decomposition. The count stayed at 13 until more of nitrogen's steps were added, which made it 14, but that came after these results had been seen, so the gain is no test. It grew the metal in just 2 of 12 more that had been set aside as poorer tests. It grew a conducting nitride in 2 of 10 that did, and only from 450 °C. Of 28 that gave an oxide, another nitride or nothing, it wrongly grew the conductor in 11 (4 with that crowding), and nothing in 14. With O₂ or O₃ as the only co-reactant, all 12 processes of Co, Cu, Ni and W really gave oxides, but it gave the metal in 7. It was off by a mean 122 K (23% of the absolute temperature; +89 K with its sign) in 11 lowest reported temperatures of growth, most of all on the nitrides, against 79 K for guessing their median. In 11 temperatures of decomposition, many only bounds and none on Cu or Ni, it was off by 264 K (51%; +264 K), or 135 K (26%; +84 K) with graphite, against 66 K. Those figures count as 650 °C the 2 that didn't grow below that, and the 7 that didn't decompose (1 with graphite)."], "members": [{"member": "Co(CH2CHCH2)(CO)3", "note": "None up to 923 K in rev-vdW-DF2, r²SCAN+rVV10 and RPBE. How much of it would form wasn't calculated. Any metal from the precursor by itself grows at this compound face's rates, though it would soon cover the face, so such growth may be false. The precursor's carbon has no sink in the model's main runs, so any that stays shuts the face, and limits the growth by assumption. A lack of deposition by the precursor alone, or a window's upper end, is therefore no sign that it's stable. In the other limit, if its carbon can also become graphite with no barrier, which may be too easy, the precursor alone first goes on depositing at 250 °C in rev-vdW-DF2. In rev-vdW-DF2 at 400 °C a dose converts or removes nearly all of the main solid in the one layer within reach, so with a deeper reach it might go on.", "optB88-vdW": 873.0}, {"member": "Co(CO)3(NO)", "note": "None up to 923 K in rev-vdW-DF2, r²SCAN+rVV10, optB88-vdW and RPBE. The cycles already deposit from 873 K in rev-vdW-DF2 (solid Si3N4) and 898 K in optB88-vdW (solid Si3N4), and only the favouring of that solid keeps this from counting. How much of it would form wasn't calculated. The precursor's carbon has no sink in the model's main runs, so any that stays shuts the face, and limits the growth by assumption. A lack of deposition by the precursor alone, or a window's upper end, is therefore no sign that it's stable. In the other limit, if its carbon can also become graphite with no barrier, which may be too easy, the precursor alone still stops up to 650 °C in rev-vdW-DF2. Other residues, or fragments that don't reach bare C, can still shut the face, so that is no sign of stability either. Near or below the simulated amounts of O*, DFT's layers rebuild the face or react, so their saturation is unsure, and a real face may go on reacting."}, {"member": "Co(EtCp)2", "note": "None up to 923 K in rev-vdW-DF2, r²SCAN+rVV10, optB88-vdW and RPBE. The cycles already deposit from 698 K in rev-vdW-DF2 (solid C), 823 K in r²SCAN+rVV10 (solid C) and 873 K in optB88-vdW (solid C), and only the favouring of that solid keeps this from counting. How much of it would form wasn't calculated. Any metal from the precursor by itself grows at this compound face's rates, though it would soon cover the face, so such growth may be false. The precursor's carbon has no sink in the model's main runs, so any that stays shuts the face, and limits the growth by assumption. A lack of deposition by the precursor alone, or a window's upper end, is therefore no sign that it's stable. In the other limit, if its carbon can also become graphite with no barrier, which may be too easy, the precursor alone first goes on depositing at 350 °C in rev-vdW-DF2."}, {"member": "Co(Me-amd)2", "note": "None up to 923 K in rev-vdW-DF2, r²SCAN+rVV10 and RPBE. How much of it would form wasn't calculated. Any metal from the precursor by itself grows at this compound face's rates, though it would soon cover the face, so such growth may be false. As the precursor lands, a ligand already lets go of much of its hold on the metal, so its binding includes that, and its first barriers aren't those of the whole molecule. Whether a search finds such a form is partly chance, and can make similar precursors' binding differ by over 2 eV. The precursor's carbon has no sink in the model's main runs, so any that stays shuts the face, and limits the growth by assumption. A lack of deposition by the precursor alone, or a window's upper end, is therefore no sign that it's stable. In the other limit, if its carbon can also become graphite with no barrier, which may be too easy, the precursor alone first goes on depositing at 250 °C in rev-vdW-DF2. Each functional takes free Co(Me-amd)2 at its own lowest spin, with 1 unpaired electron in rev-vdW-DF2, but 3 in r²SCAN+rVV10. On the face they all began from rev-vdW-DF2's spin, so one that favours another may bind it too weakly, by up to several tenths of an eV. At 200 °C in rev-vdW-DF2, where no growth is given, Co starts to deposit within 200 more cycles, though perhaps not as the pure film. A functional was run so long at one temperature at most, so growth may start late at others too. In rev-vdW-DF2 at 300 to 400 °C a dose converts or removes nearly all of the main solid in the one layer within reach, so with a deeper reach it might go on.", "optB88-vdW": 573.0}, {"member": "Co(acac)2", "note": "None up to 923 K in rev-vdW-DF2, r²SCAN+rVV10, optB88-vdW and RPBE. How much of it would form wasn't calculated. Any metal from the precursor by itself grows at this compound face's rates, though it would soon cover the face, so such growth may be false. The precursor's carbon has no sink in the model's main runs, so any that stays shuts the face, and limits the growth by assumption. A lack of deposition by the precursor alone, or a window's upper end, is therefore no sign that it's stable. In the other limit, if its carbon can also become graphite with no barrier, which may be too easy, the precursor alone still stops up to 650 °C in rev-vdW-DF2. Other residues, or fragments that don't reach bare C, can still shut the face, so that is no sign of stability either. Each functional takes free Co(acac)2 at its own lowest spin, with 1 unpaired electron in rev-vdW-DF2, but 3 in r²SCAN+rVV10. On the face they all began from rev-vdW-DF2's spin, so one that favours another may bind it too weakly, by up to several tenths of an eV. Near or below the simulated amounts of O*, DFT's layers rebuild the face or react, so their saturation is unsure, and a real face may go on reacting."}, {"member": "Co(acac)3", "note": "None up to 923 K in rev-vdW-DF2, r²SCAN+rVV10 and RPBE. The cycles already deposit from 798 K in optB88-vdW (solid SiO2), and only the favouring of that solid keeps this from counting. How much of it would form wasn't calculated. Any metal from the precursor by itself grows at this compound face's rates, though it would soon cover the face, so such growth may be false. The precursor's carbon has no sink in the model's main runs, so any that stays shuts the face, and limits the growth by assumption. A lack of deposition by the precursor alone, or a window's upper end, is therefore no sign that it's stable. In the other limit, if its carbon can also become graphite with no barrier, which may be too easy, the precursor alone still stops up to 650 °C in rev-vdW-DF2. Other residues, or fragments that don't reach bare C, can still shut the face, so that is no sign of stability either.", "optB88-vdW": 923.0}, {"member": "Co(iPr-amd)2", "note": "None up to 923 K in rev-vdW-DF2, r²SCAN+rVV10, optB88-vdW and RPBE. How much of it would form wasn't calculated. Any metal from the precursor by itself grows at this compound face's rates, though it would soon cover the face, so such growth may be false. As the precursor lands, a ligand already lets go of much of its hold on the metal, so its binding includes that, and its first barriers aren't those of the whole molecule. Whether a search finds such a form is partly chance, and can make similar precursors' binding differ by over 2 eV. The precursor's carbon has no sink in the model's main runs, so any that stays shuts the face, and limits the growth by assumption. A lack of deposition by the precursor alone, or a window's upper end, is therefore no sign that it's stable. In the other limit, if its carbon can also become graphite with no barrier, which may be too easy, the precursor alone first goes on depositing at 250 °C in rev-vdW-DF2. Each functional takes free Co(iPr-amd)2 at its own lowest spin, with 1 unpaired electron in rev-vdW-DF2, but 3 in r²SCAN+rVV10 and 3 in RPBE. On the face they all began from rev-vdW-DF2's spin, so one that favours another may bind it too weakly, by up to several tenths of an eV. Growth counts as self-limited at 325 to 375 °C in rev-vdW-DF2; 350 to 375 °C in optB88-vdW, though it's unlimited at a lower temperature. Only thresholds tell the two apart, so it may still rise in step with the dose. Near or below the simulated amounts of N*, DFT's layers rebuild the face or react, so their saturation is unsure, and a real face may go on reacting."}, {"member": "Co(iPr-dad)2", "note": "None up to 923 K in rev-vdW-DF2, r²SCAN+rVV10, optB88-vdW and RPBE. The cycles already deposit from 798 K in optB88-vdW (solid Si3N4), and only the favouring of that solid keeps this from counting. How much of it would form wasn't calculated. Any metal from the precursor by itself grows at this compound face's rates, though it would soon cover the face, so such growth may be false. The precursor's carbon has no sink in the model's main runs, so any that stays shuts the face, and limits the growth by assumption. A lack of deposition by the precursor alone, or a window's upper end, is therefore no sign that it's stable. In the other limit, if its carbon can also become graphite with no barrier, which may be too easy, the precursor alone still stops up to 650 °C in rev-vdW-DF2. Other residues, or fragments that don't reach bare C, can still shut the face, so that is no sign of stability either."}, {"member": "Co(tmeda)Cl2", "note": "Any metal from the precursor by itself grows at this compound face's rates, though it would soon cover the face, so such growth may be false. As the precursor lands, a ligand already lets go of much of its hold on the metal, so its binding includes that, and its first barriers aren't those of the whole molecule. Whether a search finds such a form is partly chance, and can make similar precursors' binding differ by over 2 eV. The precursor's carbon has no sink in the model's main runs, so any that stays shuts the face, and limits the growth by assumption. A lack of deposition by the precursor alone, or a window's upper end, is therefore no sign that it's stable. In the other limit, if its carbon can also become graphite with no barrier, which may be too easy, the precursor alone first goes on depositing at 450 °C in rev-vdW-DF2. In rev-vdW-DF2 at 275 to 400 °C a dose converts or removes nearly all of the main solid in the one layer within reach, so with a deeper reach it might go on. Near or below the simulated amounts of Cl*, DFT's layers rebuild the face or react, so their saturation is unsure, and a real face may go on reacting.", "r²SCAN+rVV10": 573.0, "RPBE": 923.0}, {"member": "Co2(CO)8", "note": "None up to 923 K in rev-vdW-DF2, r²SCAN+rVV10, optB88-vdW and RPBE. The cycles already deposit from 523 K in rev-vdW-DF2 (solid C) and 523 K in optB88-vdW (solid C), and only the favouring of that solid keeps this from counting. How much of it would form wasn't calculated. Any metal from the precursor by itself grows at this compound face's rates, though it would soon cover the face, so such growth may be false. The precursor's carbon has no sink in the model's main runs, so any that stays shuts the face, and limits the growth by assumption. A lack of deposition by the precursor alone, or a window's upper end, is therefore no sign that it's stable. In the other limit, if its carbon can also become graphite with no barrier, which may be too easy, the precursor alone first goes on depositing at 275 °C in rev-vdW-DF2. In rev-vdW-DF2 at 375 °C a dose converts or removes nearly all of the main solid in the one layer within reach, so with a deeper reach it might go on."}, {"member": "CoCl2", "note": "None up to 923 K in RPBE. With shared crowding, 698 K. At 275 °C rev-vdW-DF2 favours solid CoCl2 after CoCl2, by 0.06 eV an atom; and C after SiH3CH3, by 0.63 eV an atom. The model keeps such atoms on top, for another dose to remove, so a real film may be less pure, or that solid. For this halide the functionals may err downhill. rev-vdW-DF2's enthalpy of 1/2 [CoCl2]2(g) → Co(s) + Cl2(g) at 25 °C is 0.99 eV, 40% under ωB97M-V's 1.66 (which uses the metal's measured sublimation), and optB88-vdW's is near it. So their growth, above all by the precursor alone, may be false or begin too cold. Any metal from the precursor by itself grows at this compound face's rates, though it would soon cover the face, so such growth may be false. In rev-vdW-DF2 CoCl2's dose is over 10,000 times its vapour pressure at 50 to 225 °C, so it would probably just condense there. The model doesn't let it, so any growth there may be false. Growth counts as self-limited at 650 °C in r²SCAN+rVV10, though it's unlimited at a lower temperature. Only thresholds tell the two apart, so it may still rise in step with the dose. In rev-vdW-DF2 at 200 to 400 °C a dose converts or removes nearly all of the main solid in the one layer within reach, so with a deeper reach it might go on. Near or below the simulated amounts of Cl*, DFT's layers rebuild the face or react, so their saturation is unsure, and a real face may go on reacting.", "r²SCAN+rVV10": 648.0}, {"member": "CoCp(CO)2", "note": "None up to 923 K in rev-vdW-DF2, r²SCAN+rVV10 and RPBE. How much of it would form wasn't calculated. Any metal from the precursor by itself grows at this compound face's rates, though it would soon cover the face, so such growth may be false. The precursor's carbon has no sink in the model's main runs, so any that stays shuts the face, and limits the growth by assumption. A lack of deposition by the precursor alone, or a window's upper end, is therefore no sign that it's stable. In the other limit, if its carbon can also become graphite with no barrier, which may be too easy, the precursor alone first goes on depositing at 375 °C in rev-vdW-DF2.", "optB88-vdW": 848.0}, {"member": "CoH(PF3)4", "note": "None up to 923 K in r²SCAN+rVV10 and RPBE. With shared crowding, none. Any metal from the precursor by itself grows at this compound face's rates, though it would soon cover the face, so such growth may be false. Growth counts as self-limited at 425 to 600 °C in optB88-vdW, though it's unlimited at a lower temperature. Only thresholds tell the two apart, so it may still rise in step with the dose.", "rev-vdW-DF2": 798.0, "optB88-vdW": 573.0}]}, {"quantity": "the lowest temperature at which the precursor by itself goes on depositing its metal, or a carbide, nitride, oxide or phosphide of it, in K", "methods_and_checks": ["Our own mean-field simulations of thermal ALD on one face of the film, every 25 °C from 50 to 650 °C, with rate constants from plane-wave DFT: rev-vdW-DF2's structures and vibrations, and each functional's single points. The model has only the film's own surface and buries free carbon only where a quantity says so, so it can miss the decomposition that ends a real window. It assumes that by-products never return, so that an uphill cycle can run, that a dose of Si or B limits itself, and that just one layer of a compound film can react in a cycle, and mixes freely. It also assumes that H and a co-reactant's own species don't crowd the precursor's, though in DFT's layers they do. Many windows rest on that, so a note gives rev-vdW-DF2's value with shared crowding where it differs. Each cycle has its own list of steps, whose choice can change a carbon-bearing precursor's growth hundreds of times, and decide whether there is any. A full layer can jam, since a step's products need their whole size in it, which can give a false lack of growth. Growth can be very sensitive to those sizes: making one residue 7% smaller cut one cycle's a hundredfold, and giving fragments that differ only in H their own sizes, in place of one, moved some onsets by over 200 K, in several functionals alike. Growth counts as the film's where it's near its composition, the precursor doesn't go on depositing with its residues, and no one foreign solid stays favoured, with over one atom a nm² of its foreign elements on the face, through all the doses (in unlimited growth, the precursor's) of the last cycle, or of most of the last ones where they swing. One usually is after some dose, so a real film may be impure. Growth doesn't count as self-limited where a longer dose of the precursor, or of a co-reactant with Al or Zn, was found to raise the deposit steeply, to several layers. All four functionals put every checked deposition from a halide, a carbonyl or RuO4 too far uphill, by about half of its enthalpy's mean size, so a lack of growth, or etching, may be false even where they agree. This model missed our pass mark against published processes (70% of each outcome right, and temperatures within 50 K, better than guessing their median and 75% in order). So did an earlier version, whose cases guided its changes. It ran at its own doses, on flat faces, and is fitted to no case, but wasn't built blind to any. Growth counted, self-limited or not, at any temperature that the paper tried, unless one foreign solid stayed favoured. The figures are rev-vdW-DF2's. Its new cases are too few for a pass. Of 6 processes that grew the metal, it grew it in 3, but all of those are just old cases with one more dose. In 6 that grew an oxide or a nitride, it grew no metal, but nothing else either. For 7 precursors, its temperatures of decomposition were a mean 219 K from the published ones (42% of the absolute temperature; +162 K with its sign), or 120 K (23%; +40 K) if their carbon can become graphite, against 85 K for guessing their median. Many of the published ones are only upper bounds, and one is disputed. On the old cases, which are no test of the changes, it grew the metal in 19 of the 24 that did (RPBE in 4, and rev-vdW-DF2 in 2 if every adsorbate crowds every other), and wrongly in 3 of the 11 that didn't. It was off by 78 K (16%; +58 K) in 18 lowest reported temperatures of growth, against 47 K for guessing, and by 267 K (50%; +255 K) in 8 of decomposition, or 126 K (24%; +37 K) with graphite, against 86 K. Temperatures outside 50 to 650 °C count as those ends, and without graphite 9 of the 15 precursors didn't decompose below 650 °C. Most of the processes that grew the metal burn the ligands of Ru, Rh or Ir, and none confirms the model's growth from a chloride, or of a silicide or an aluminide. The model also missed our pass mark on published processes for Co, Cu, Ni, Pt, W and four nitrides, with no silicide or aluminide among them. They were listed beforehand, but the model was then changed after runs on closely related cycles, and a few weren't calculated. In rev-vdW-DF2 it grew the metal in 13 of 15 that did (7 if every adsorbate crowds every other, and 4 in RPBE), though two of those were only a Cu precursor's own decomposition. The count stayed at 13 until more of nitrogen's steps were added, which made it 14, but that came after these results had been seen, so the gain is no test. It grew the metal in just 2 of 12 more that had been set aside as poorer tests. It grew a conducting nitride in 2 of 10 that did, and only from 450 °C. Of 28 that gave an oxide, another nitride or nothing, it wrongly grew the conductor in 11 (4 with that crowding), and nothing in 14. With O₂ or O₃ as the only co-reactant, all 12 processes of Co, Cu, Ni and W really gave oxides, but it gave the metal in 7. It was off by a mean 122 K (23% of the absolute temperature; +89 K with its sign) in 11 lowest reported temperatures of growth, most of all on the nitrides, against 79 K for guessing their median. In 11 temperatures of decomposition, many only bounds and none on Cu or Ni, it was off by 264 K (51%; +264 K), or 135 K (26%; +84 K) with graphite, against 66 K. Those figures count as 650 °C the 2 that didn't grow below that, and the 7 that didn't decompose (1 with graphite)."], "members": [{"member": "Co(CH2CHCH2)(CO)3", "note": "No temperature can be given in RPBE. Any metal from the precursor by itself grows at this compound face's rates, though it would soon cover the face, so such growth may be false. The precursor's carbon has no sink in the model's main runs, so any that stays shuts the face, and limits the growth by assumption. A lack of deposition by the precursor alone, or a window's upper end, is therefore no sign that it's stable. In the other limit, if its carbon can also become graphite with no barrier, which may be too easy, the precursor alone first goes on depositing at 250 °C in rev-vdW-DF2.", "rev-vdW-DF2": 523.0, "r²SCAN+rVV10": 498.0, "optB88-vdW": 573.0}, {"member": "Co(CO)3(NO)", "note": "No temperature can be given in rev-vdW-DF2, r²SCAN+rVV10, optB88-vdW and RPBE. The precursor's carbon has no sink in the model's main runs, so any that stays shuts the face, and limits the growth by assumption. A lack of deposition by the precursor alone, or a window's upper end, is therefore no sign that it's stable. In the other limit, if its carbon can also become graphite with no barrier, which may be too easy, the precursor alone still stops up to 650 °C in rev-vdW-DF2. Other residues, or fragments that don't reach bare C, can still shut the face, so that is no sign of stability either. Near or below the simulated amounts of O*, DFT's layers rebuild the face or react, so their saturation is unsure, and a real face may go on reacting."}, {"member": "Co(EtCp)2", "note": "No temperature can be given in RPBE. With shared crowding, 698 K. Any metal from the precursor by itself grows at this compound face's rates, though it would soon cover the face, so such growth may be false. The precursor's carbon has no sink in the model's main runs, so any that stays shuts the face, and limits the growth by assumption. A lack of deposition by the precursor alone, or a window's upper end, is therefore no sign that it's stable. In the other limit, if its carbon can also become graphite with no barrier, which may be too easy, the precursor alone first goes on depositing at 350 °C in rev-vdW-DF2.", "r²SCAN+rVV10": 873.0, "optB88-vdW": 648.0}, {"member": "Co(Me-amd)2", "note": "With shared crowding, 573 K. Any metal from the precursor by itself grows at this compound face's rates, though it would soon cover the face, so such growth may be false. As the precursor lands, a ligand already lets go of much of its hold on the metal, so its binding includes that, and its first barriers aren't those of the whole molecule. Whether a search finds such a form is partly chance, and can make similar precursors' binding differ by over 2 eV. The precursor's carbon has no sink in the model's main runs, so any that stays shuts the face, and limits the growth by assumption. A lack of deposition by the precursor alone, or a window's upper end, is therefore no sign that it's stable. In the other limit, if its carbon can also become graphite with no barrier, which may be too easy, the precursor alone first goes on depositing at 250 °C in rev-vdW-DF2. Each functional takes free Co(Me-amd)2 at its own lowest spin, with 1 unpaired electron in rev-vdW-DF2, but 3 in r²SCAN+rVV10. On the face they all began from rev-vdW-DF2's spin, so one that favours another may bind it too weakly, by up to several tenths of an eV.", "rev-vdW-DF2": 523.0, "r²SCAN+rVV10": 448.0, "RPBE": 748.0}, {"member": "Co(acac)2", "note": "No temperature can be given in RPBE. With shared crowding, 773 K. Any metal from the precursor by itself grows at this compound face's rates, though it would soon cover the face, so such growth may be false. The precursor's carbon has no sink in the model's main runs, so any that stays shuts the face, and limits the growth by assumption. A lack of deposition by the precursor alone, or a window's upper end, is therefore no sign that it's stable. In the other limit, if its carbon can also become graphite with no barrier, which may be too easy, the precursor alone still stops up to 650 °C in rev-vdW-DF2. Other residues, or fragments that don't reach bare C, can still shut the face, so that is no sign of stability either. Each functional takes free Co(acac)2 at its own lowest spin, with 1 unpaired electron in rev-vdW-DF2, but 3 in r²SCAN+rVV10. On the face they all began from rev-vdW-DF2's spin, so one that favours another may bind it too weakly, by up to several tenths of an eV. Near or below the simulated amounts of O*, DFT's layers rebuild the face or react, so their saturation is unsure, and a real face may go on reacting.", "rev-vdW-DF2": 748.0, "r²SCAN+rVV10": 823.0, "optB88-vdW": 798.0}, {"member": "Co(acac)3", "note": "No temperature can be given in rev-vdW-DF2, r²SCAN+rVV10 and RPBE. Any metal from the precursor by itself grows at this compound face's rates, though it would soon cover the face, so such growth may be false. The precursor's carbon has no sink in the model's main runs, so any that stays shuts the face, and limits the growth by assumption. A lack of deposition by the precursor alone, or a window's upper end, is therefore no sign that it's stable. In the other limit, if its carbon can also become graphite with no barrier, which may be too easy, the precursor alone still stops up to 650 °C in rev-vdW-DF2. Other residues, or fragments that don't reach bare C, can still shut the face, so that is no sign of stability either.", "optB88-vdW": 798.0}, {"member": "Co(iPr-amd)2", "note": "No temperature can be given in RPBE. Any metal from the precursor by itself grows at this compound face's rates, though it would soon cover the face, so such growth may be false. As the precursor lands, a ligand already lets go of much of its hold on the metal, so its binding includes that, and its first barriers aren't those of the whole molecule. Whether a search finds such a form is partly chance, and can make similar precursors' binding differ by over 2 eV. The precursor's carbon has no sink in the model's main runs, so any that stays shuts the face, and limits the growth by assumption. A lack of deposition by the precursor alone, or a window's upper end, is therefore no sign that it's stable. In the other limit, if its carbon can also become graphite with no barrier, which may be too easy, the precursor alone first goes on depositing at 250 °C in rev-vdW-DF2. Each functional takes free Co(iPr-amd)2 at its own lowest spin, with 1 unpaired electron in rev-vdW-DF2, but 3 in r²SCAN+rVV10 and 3 in RPBE. On the face they all began from rev-vdW-DF2's spin, so one that favours another may bind it too weakly, by up to several tenths of an eV. Near or below the simulated amounts of N*, DFT's layers rebuild the face or react, so their saturation is unsure, and a real face may go on reacting.", "rev-vdW-DF2": 523.0}, {"member": "Co(iPr-dad)2", "note": "No temperature can be given in rev-vdW-DF2, r²SCAN+rVV10 and RPBE. Any metal from the precursor by itself grows at this compound face's rates, though it would soon cover the face, so such growth may be false. The precursor's carbon has no sink in the model's main runs, so any that stays shuts the face, and limits the growth by assumption. A lack of deposition by the precursor alone, or a window's upper end, is therefore no sign that it's stable. In the other limit, if its carbon can also become graphite with no barrier, which may be too easy, the precursor alone still stops up to 650 °C in rev-vdW-DF2. Other residues, or fragments that don't reach bare C, can still shut the face, so that is no sign of stability either.", "optB88-vdW": 848.0}, {"member": "Co(tmeda)Cl2", "note": "No temperature can be given in rev-vdW-DF2, optB88-vdW and RPBE. With shared crowding, 773 K. Any metal from the precursor by itself grows at this compound face's rates, though it would soon cover the face, so such growth may be false. As the precursor lands, a ligand already lets go of much of its hold on the metal, so its binding includes that, and its first barriers aren't those of the whole molecule. Whether a search finds such a form is partly chance, and can make similar precursors' binding differ by over 2 eV. The precursor's carbon has no sink in the model's main runs, so any that stays shuts the face, and limits the growth by assumption. A lack of deposition by the precursor alone, or a window's upper end, is therefore no sign that it's stable. In the other limit, if its carbon can also become graphite with no barrier, which may be too easy, the precursor alone first goes on depositing at 450 °C in rev-vdW-DF2. Near or below the simulated amounts of Cl*, DFT's layers rebuild the face or react, so their saturation is unsure, and a real face may go on reacting.", "r²SCAN+rVV10": 748.0}, {"member": "Co2(CO)8", "note": "Any metal from the precursor by itself grows at this compound face's rates, though it would soon cover the face, so such growth may be false. The precursor's carbon has no sink in the model's main runs, so any that stays shuts the face, and limits the growth by assumption. A lack of deposition by the precursor alone, or a window's upper end, is therefore no sign that it's stable. In the other limit, if its carbon can also become graphite with no barrier, which may be too easy, the precursor alone first goes on depositing at 275 °C in rev-vdW-DF2.", "r²SCAN+rVV10": 473.0}, {"member": "CoCl2", "note": "None up to 923 K in r²SCAN+rVV10 and RPBE. For this halide the functionals may err downhill. rev-vdW-DF2's enthalpy of 1/2 [CoCl2]2(g) → Co(s) + Cl2(g) at 25 °C is 0.99 eV, 40% under ωB97M-V's 1.66 (which uses the metal's measured sublimation), and optB88-vdW's is near it. So their growth, above all by the precursor alone, may be false or begin too cold. Any metal from the precursor by itself grows at this compound face's rates, though it would soon cover the face, so such growth may be false. In rev-vdW-DF2 CoCl2's dose is over 10,000 times its vapour pressure at 50 to 225 °C, so it would probably just condense there. The model doesn't let it, so any growth there may be false. Near or below the simulated amounts of Cl*, DFT's layers rebuild the face or react, so their saturation is unsure, and a real face may go on reacting.", "rev-vdW-DF2": 523.0}, {"member": "CoCp(CO)2", "note": "No temperature can be given in RPBE. Any metal from the precursor by itself grows at this compound face's rates, though it would soon cover the face, so such growth may be false. The precursor's carbon has no sink in the model's main runs, so any that stays shuts the face, and limits the growth by assumption. A lack of deposition by the precursor alone, or a window's upper end, is therefore no sign that it's stable. In the other limit, if its carbon can also become graphite with no barrier, which may be too easy, the precursor alone first goes on depositing at 375 °C in rev-vdW-DF2.", "rev-vdW-DF2": 823.0, "r²SCAN+rVV10": 798.0, "optB88-vdW": 848.0}, {"member": "CoH(PF3)4", "note": "None up to 923 K in r²SCAN+rVV10 and RPBE. With shared crowding, none. Any metal from the precursor by itself grows at this compound face's rates, though it would soon cover the face, so such growth may be false.", "rev-vdW-DF2": 873.0}]}, {"quantity": "the lowest temperature at which one dose of the precursor by itself leaves a C atom a nm² in broken ligands, in K", "methods_and_checks": ["Our own mean-field simulations of thermal ALD on one face of the film, every 25 °C from 50 to 650 °C, with rate constants from plane-wave DFT: rev-vdW-DF2's structures and vibrations, and each functional's single points. The model has only the film's own surface and buries free carbon only where a quantity says so, so it can miss the decomposition that ends a real window. It assumes that by-products never return, so that an uphill cycle can run, that a dose of Si or B limits itself, and that just one layer of a compound film can react in a cycle, and mixes freely. It also assumes that H and a co-reactant's own species don't crowd the precursor's, though in DFT's layers they do. Many windows rest on that, so a note gives rev-vdW-DF2's value with shared crowding where it differs. Each cycle has its own list of steps, whose choice can change a carbon-bearing precursor's growth hundreds of times, and decide whether there is any. A full layer can jam, since a step's products need their whole size in it, which can give a false lack of growth. Growth can be very sensitive to those sizes: making one residue 7% smaller cut one cycle's a hundredfold, and giving fragments that differ only in H their own sizes, in place of one, moved some onsets by over 200 K, in several functionals alike. Growth counts as the film's where it's near its composition, the precursor doesn't go on depositing with its residues, and no one foreign solid stays favoured, with over one atom a nm² of its foreign elements on the face, through all the doses (in unlimited growth, the precursor's) of the last cycle, or of most of the last ones where they swing. One usually is after some dose, so a real film may be impure. Growth doesn't count as self-limited where a longer dose of the precursor, or of a co-reactant with Al or Zn, was found to raise the deposit steeply, to several layers. All four functionals put every checked deposition from a halide, a carbonyl or RuO4 too far uphill, by about half of its enthalpy's mean size, so a lack of growth, or etching, may be false even where they agree. This model missed our pass mark against published processes (70% of each outcome right, and temperatures within 50 K, better than guessing their median and 75% in order). So did an earlier version, whose cases guided its changes. It ran at its own doses, on flat faces, and is fitted to no case, but wasn't built blind to any. Growth counted, self-limited or not, at any temperature that the paper tried, unless one foreign solid stayed favoured. The figures are rev-vdW-DF2's. Its new cases are too few for a pass. Of 6 processes that grew the metal, it grew it in 3, but all of those are just old cases with one more dose. In 6 that grew an oxide or a nitride, it grew no metal, but nothing else either. For 7 precursors, its temperatures of decomposition were a mean 219 K from the published ones (42% of the absolute temperature; +162 K with its sign), or 120 K (23%; +40 K) if their carbon can become graphite, against 85 K for guessing their median. Many of the published ones are only upper bounds, and one is disputed. On the old cases, which are no test of the changes, it grew the metal in 19 of the 24 that did (RPBE in 4, and rev-vdW-DF2 in 2 if every adsorbate crowds every other), and wrongly in 3 of the 11 that didn't. It was off by 78 K (16%; +58 K) in 18 lowest reported temperatures of growth, against 47 K for guessing, and by 267 K (50%; +255 K) in 8 of decomposition, or 126 K (24%; +37 K) with graphite, against 86 K. Temperatures outside 50 to 650 °C count as those ends, and without graphite 9 of the 15 precursors didn't decompose below 650 °C. Most of the processes that grew the metal burn the ligands of Ru, Rh or Ir, and none confirms the model's growth from a chloride, or of a silicide or an aluminide. The model also missed our pass mark on published processes for Co, Cu, Ni, Pt, W and four nitrides, with no silicide or aluminide among them. They were listed beforehand, but the model was then changed after runs on closely related cycles, and a few weren't calculated. In rev-vdW-DF2 it grew the metal in 13 of 15 that did (7 if every adsorbate crowds every other, and 4 in RPBE), though two of those were only a Cu precursor's own decomposition. The count stayed at 13 until more of nitrogen's steps were added, which made it 14, but that came after these results had been seen, so the gain is no test. It grew the metal in just 2 of 12 more that had been set aside as poorer tests. It grew a conducting nitride in 2 of 10 that did, and only from 450 °C. Of 28 that gave an oxide, another nitride or nothing, it wrongly grew the conductor in 11 (4 with that crowding), and nothing in 14. With O₂ or O₃ as the only co-reactant, all 12 processes of Co, Cu, Ni and W really gave oxides, but it gave the metal in 7. It was off by a mean 122 K (23% of the absolute temperature; +89 K with its sign) in 11 lowest reported temperatures of growth, most of all on the nitrides, against 79 K for guessing their median. In 11 temperatures of decomposition, many only bounds and none on Cu or Ni, it was off by 264 K (51%; +264 K), or 135 K (26%; +84 K) with graphite, against 66 K. Those figures count as 650 °C the 2 that didn't grow below that, and the 7 that didn't decompose (1 with graphite)."], "members": [{"member": "Co(CH2CHCH2)(CO)3", "note": "None up to 923 K in RPBE. Perhaps lower in rev-vdW-DF2, r²SCAN+rVV10 and optB88-vdW. Any metal from the precursor by itself grows at this compound face's rates, though it would soon cover the face, so such growth may be false. The precursor's carbon has no sink in the model's main runs, so any that stays shuts the face, and limits the growth by assumption. A lack of deposition by the precursor alone, or a window's upper end, is therefore no sign that it's stable. In the other limit, if its carbon can also become graphite with no barrier, which may be too easy, the precursor alone first goes on depositing at 250 °C in rev-vdW-DF2.", "rev-vdW-DF2": 323.0, "r²SCAN+rVV10": 323.0, "optB88-vdW": 323.0}, {"member": "Co(CO)3(NO)", "note": "None up to 923 K in rev-vdW-DF2, r²SCAN+rVV10, optB88-vdW and RPBE. The precursor's carbon has no sink in the model's main runs, so any that stays shuts the face, and limits the growth by assumption. A lack of deposition by the precursor alone, or a window's upper end, is therefore no sign that it's stable. In the other limit, if its carbon can also become graphite with no barrier, which may be too easy, the precursor alone still stops up to 650 °C in rev-vdW-DF2. Other residues, or fragments that don't reach bare C, can still shut the face, so that is no sign of stability either. Near or below the simulated amounts of O*, DFT's layers rebuild the face or react, so their saturation is unsure, and a real face may go on reacting."}, {"member": "Co(EtCp)2", "note": "None up to 923 K in RPBE. Any metal from the precursor by itself grows at this compound face's rates, though it would soon cover the face, so such growth may be false. The precursor's carbon has no sink in the model's main runs, so any that stays shuts the face, and limits the growth by assumption. A lack of deposition by the precursor alone, or a window's upper end, is therefore no sign that it's stable. In the other limit, if its carbon can also become graphite with no barrier, which may be too easy, the precursor alone first goes on depositing at 350 °C in rev-vdW-DF2.", "rev-vdW-DF2": 398.0, "r²SCAN+rVV10": 423.0, "optB88-vdW": 423.0}, {"member": "Co(Me-amd)2", "note": "Perhaps lower in rev-vdW-DF2, r²SCAN+rVV10, optB88-vdW and RPBE. With shared crowding, 398 K. Any metal from the precursor by itself grows at this compound face's rates, though it would soon cover the face, so such growth may be false. As the precursor lands, a ligand already lets go of much of its hold on the metal, so its binding includes that, and its first barriers aren't those of the whole molecule. Whether a search finds such a form is partly chance, and can make similar precursors' binding differ by over 2 eV. The precursor's carbon has no sink in the model's main runs, so any that stays shuts the face, and limits the growth by assumption. A lack of deposition by the precursor alone, or a window's upper end, is therefore no sign that it's stable. In the other limit, if its carbon can also become graphite with no barrier, which may be too easy, the precursor alone first goes on depositing at 250 °C in rev-vdW-DF2. Each functional takes free Co(Me-amd)2 at its own lowest spin, with 1 unpaired electron in rev-vdW-DF2, but 3 in r²SCAN+rVV10. On the face they all began from rev-vdW-DF2's spin, so one that favours another may bind it too weakly, by up to several tenths of an eV.", "rev-vdW-DF2": 323.0, "r²SCAN+rVV10": 323.0, "optB88-vdW": 323.0, "RPBE": 323.0}, {"member": "Co(acac)2", "note": "None up to 923 K in RPBE. Perhaps lower in rev-vdW-DF2, r²SCAN+rVV10 and optB88-vdW. Any metal from the precursor by itself grows at this compound face's rates, though it would soon cover the face, so such growth may be false. The precursor's carbon has no sink in the model's main runs, so any that stays shuts the face, and limits the growth by assumption. A lack of deposition by the precursor alone, or a window's upper end, is therefore no sign that it's stable. In the other limit, if its carbon can also become graphite with no barrier, which may be too easy, the precursor alone still stops up to 650 °C in rev-vdW-DF2. Other residues, or fragments that don't reach bare C, can still shut the face, so that is no sign of stability either. Each functional takes free Co(acac)2 at its own lowest spin, with 1 unpaired electron in rev-vdW-DF2, but 3 in r²SCAN+rVV10. On the face they all began from rev-vdW-DF2's spin, so one that favours another may bind it too weakly, by up to several tenths of an eV. Near or below the simulated amounts of O*, DFT's layers rebuild the face or react, so their saturation is unsure, and a real face may go on reacting.", "rev-vdW-DF2": 323.0, "r²SCAN+rVV10": 323.0, "optB88-vdW": 323.0}, {"member": "Co(acac)3", "note": "None up to 923 K in RPBE. Perhaps lower in rev-vdW-DF2, r²SCAN+rVV10 and optB88-vdW. Any metal from the precursor by itself grows at this compound face's rates, though it would soon cover the face, so such growth may be false. The precursor's carbon has no sink in the model's main runs, so any that stays shuts the face, and limits the growth by assumption. A lack of deposition by the precursor alone, or a window's upper end, is therefore no sign that it's stable. In the other limit, if its carbon can also become graphite with no barrier, which may be too easy, the precursor alone still stops up to 650 °C in rev-vdW-DF2. Other residues, or fragments that don't reach bare C, can still shut the face, so that is no sign of stability either.", "rev-vdW-DF2": 323.0, "r²SCAN+rVV10": 323.0, "optB88-vdW": 323.0}, {"member": "Co(iPr-amd)2", "note": "None up to 923 K in RPBE. Perhaps lower in rev-vdW-DF2, r²SCAN+rVV10 and optB88-vdW. Any metal from the precursor by itself grows at this compound face's rates, though it would soon cover the face, so such growth may be false. As the precursor lands, a ligand already lets go of much of its hold on the metal, so its binding includes that, and its first barriers aren't those of the whole molecule. Whether a search finds such a form is partly chance, and can make similar precursors' binding differ by over 2 eV. The precursor's carbon has no sink in the model's main runs, so any that stays shuts the face, and limits the growth by assumption. A lack of deposition by the precursor alone, or a window's upper end, is therefore no sign that it's stable. In the other limit, if its carbon can also become graphite with no barrier, which may be too easy, the precursor alone first goes on depositing at 250 °C in rev-vdW-DF2. Each functional takes free Co(iPr-amd)2 at its own lowest spin, with 1 unpaired electron in rev-vdW-DF2, but 3 in r²SCAN+rVV10 and 3 in RPBE. On the face they all began from rev-vdW-DF2's spin, so one that favours another may bind it too weakly, by up to several tenths of an eV. Near or below the simulated amounts of N*, DFT's layers rebuild the face or react, so their saturation is unsure, and a real face may go on reacting.", "rev-vdW-DF2": 323.0, "r²SCAN+rVV10": 323.0, "optB88-vdW": 323.0}, {"member": "Co(iPr-dad)2", "note": "None up to 923 K in RPBE. Perhaps lower in rev-vdW-DF2, r²SCAN+rVV10 and optB88-vdW. Any metal from the precursor by itself grows at this compound face's rates, though it would soon cover the face, so such growth may be false. The precursor's carbon has no sink in the model's main runs, so any that stays shuts the face, and limits the growth by assumption. A lack of deposition by the precursor alone, or a window's upper end, is therefore no sign that it's stable. In the other limit, if its carbon can also become graphite with no barrier, which may be too easy, the precursor alone still stops up to 650 °C in rev-vdW-DF2. Other residues, or fragments that don't reach bare C, can still shut the face, so that is no sign of stability either.", "rev-vdW-DF2": 323.0, "r²SCAN+rVV10": 323.0, "optB88-vdW": 323.0}, {"member": "Co(tmeda)Cl2", "note": "None up to 923 K in r²SCAN+rVV10 and RPBE. With shared crowding, 773 K. Any metal from the precursor by itself grows at this compound face's rates, though it would soon cover the face, so such growth may be false. As the precursor lands, a ligand already lets go of much of its hold on the metal, so its binding includes that, and its first barriers aren't those of the whole molecule. Whether a search finds such a form is partly chance, and can make similar precursors' binding differ by over 2 eV. The precursor's carbon has no sink in the model's main runs, so any that stays shuts the face, and limits the growth by assumption. A lack of deposition by the precursor alone, or a window's upper end, is therefore no sign that it's stable. In the other limit, if its carbon can also become graphite with no barrier, which may be too easy, the precursor alone first goes on depositing at 450 °C in rev-vdW-DF2. Near or below the simulated amounts of Cl*, DFT's layers rebuild the face or react, so their saturation is unsure, and a real face may go on reacting.", "rev-vdW-DF2": 748.0, "optB88-vdW": 823.0}, {"member": "Co2(CO)8", "note": "None up to 923 K in rev-vdW-DF2, r²SCAN+rVV10, optB88-vdW and RPBE. Any metal from the precursor by itself grows at this compound face's rates, though it would soon cover the face, so such growth may be false. The precursor's carbon has no sink in the model's main runs, so any that stays shuts the face, and limits the growth by assumption. A lack of deposition by the precursor alone, or a window's upper end, is therefore no sign that it's stable. In the other limit, if its carbon can also become graphite with no barrier, which may be too easy, the precursor alone first goes on depositing at 275 °C in rev-vdW-DF2."}, {"member": "CoCp(CO)2", "note": "None up to 923 K in RPBE. Perhaps lower in rev-vdW-DF2, r²SCAN+rVV10 and optB88-vdW. Any metal from the precursor by itself grows at this compound face's rates, though it would soon cover the face, so such growth may be false. The precursor's carbon has no sink in the model's main runs, so any that stays shuts the face, and limits the growth by assumption. A lack of deposition by the precursor alone, or a window's upper end, is therefore no sign that it's stable. In the other limit, if its carbon can also become graphite with no barrier, which may be too easy, the precursor alone first goes on depositing at 375 °C in rev-vdW-DF2.", "rev-vdW-DF2": 323.0, "r²SCAN+rVV10": 323.0, "optB88-vdW": 323.0}], "agreement": {"all methods but RPBE": {"on_each_member's_sign": {"agree": 9, "disagree": 0}, "on_each_pair's_order": {"agree": 15, "disagree": 0, "too_close_to_tell": 21}}, "all methods": {"on_each_member's_sign": {"agree": 9, "disagree": 0}, "on_each_pair's_order": {"agree": 15, "disagree": 0, "too_close_to_tell": 21}}, "optB88-vdW against rev-vdW-DF2": {"on_each_member's_sign": {"agree": 9, "disagree": 0}, "on_each_pair's_order": {"agree": 15, "disagree": 0, "too_close_to_tell": 21}, "mean_difference": 11.1, "mean_absolute_difference_as_percent_of_the_mean_size": 2.9, "mean_absolute_difference_in_changes_between_members_as_percent_of_their_mean_size": 19.5}, "r²SCAN+rVV10 against rev-vdW-DF2": {"on_each_member's_sign": {"agree": 8, "disagree": 0}, "on_each_pair's_order": {"agree": 7, "disagree": 0, "too_close_to_tell": 21}, "mean_difference": 3.12, "mean_absolute_difference_as_percent_of_the_mean_size": 0.9, "mean_absolute_difference_in_changes_between_members_as_percent_of_their_mean_size": null}}}, {"quantity": "the lowest temperature at which the precursor by itself goes on depositing if its carbon can also become graphite with no barrier, in K", "methods_and_checks": ["Our own mean-field simulations of thermal ALD on one face of the film, every 25 °C from 50 to 650 °C, with rate constants from plane-wave DFT: rev-vdW-DF2's structures and vibrations, and each functional's single points. The model has only the film's own surface and buries free carbon only where a quantity says so, so it can miss the decomposition that ends a real window. It assumes that by-products never return, so that an uphill cycle can run, that a dose of Si or B limits itself, and that just one layer of a compound film can react in a cycle, and mixes freely. It also assumes that H and a co-reactant's own species don't crowd the precursor's, though in DFT's layers they do. Many windows rest on that, so a note gives rev-vdW-DF2's value with shared crowding where it differs. Each cycle has its own list of steps, whose choice can change a carbon-bearing precursor's growth hundreds of times, and decide whether there is any. A full layer can jam, since a step's products need their whole size in it, which can give a false lack of growth. Growth can be very sensitive to those sizes: making one residue 7% smaller cut one cycle's a hundredfold, and giving fragments that differ only in H their own sizes, in place of one, moved some onsets by over 200 K, in several functionals alike. Growth counts as the film's where it's near its composition, the precursor doesn't go on depositing with its residues, and no one foreign solid stays favoured, with over one atom a nm² of its foreign elements on the face, through all the doses (in unlimited growth, the precursor's) of the last cycle, or of most of the last ones where they swing. One usually is after some dose, so a real film may be impure. Growth doesn't count as self-limited where a longer dose of the precursor, or of a co-reactant with Al or Zn, was found to raise the deposit steeply, to several layers. All four functionals put every checked deposition from a halide, a carbonyl or RuO4 too far uphill, by about half of its enthalpy's mean size, so a lack of growth, or etching, may be false even where they agree. This model missed our pass mark against published processes (70% of each outcome right, and temperatures within 50 K, better than guessing their median and 75% in order). So did an earlier version, whose cases guided its changes. It ran at its own doses, on flat faces, and is fitted to no case, but wasn't built blind to any. Growth counted, self-limited or not, at any temperature that the paper tried, unless one foreign solid stayed favoured. The figures are rev-vdW-DF2's. Its new cases are too few for a pass. Of 6 processes that grew the metal, it grew it in 3, but all of those are just old cases with one more dose. In 6 that grew an oxide or a nitride, it grew no metal, but nothing else either. For 7 precursors, its temperatures of decomposition were a mean 219 K from the published ones (42% of the absolute temperature; +162 K with its sign), or 120 K (23%; +40 K) if their carbon can become graphite, against 85 K for guessing their median. Many of the published ones are only upper bounds, and one is disputed. On the old cases, which are no test of the changes, it grew the metal in 19 of the 24 that did (RPBE in 4, and rev-vdW-DF2 in 2 if every adsorbate crowds every other), and wrongly in 3 of the 11 that didn't. It was off by 78 K (16%; +58 K) in 18 lowest reported temperatures of growth, against 47 K for guessing, and by 267 K (50%; +255 K) in 8 of decomposition, or 126 K (24%; +37 K) with graphite, against 86 K. Temperatures outside 50 to 650 °C count as those ends, and without graphite 9 of the 15 precursors didn't decompose below 650 °C. Most of the processes that grew the metal burn the ligands of Ru, Rh or Ir, and none confirms the model's growth from a chloride, or of a silicide or an aluminide. The model also missed our pass mark on published processes for Co, Cu, Ni, Pt, W and four nitrides, with no silicide or aluminide among them. They were listed beforehand, but the model was then changed after runs on closely related cycles, and a few weren't calculated. In rev-vdW-DF2 it grew the metal in 13 of 15 that did (7 if every adsorbate crowds every other, and 4 in RPBE), though two of those were only a Cu precursor's own decomposition. The count stayed at 13 until more of nitrogen's steps were added, which made it 14, but that came after these results had been seen, so the gain is no test. It grew the metal in just 2 of 12 more that had been set aside as poorer tests. It grew a conducting nitride in 2 of 10 that did, and only from 450 °C. Of 28 that gave an oxide, another nitride or nothing, it wrongly grew the conductor in 11 (4 with that crowding), and nothing in 14. With O₂ or O₃ as the only co-reactant, all 12 processes of Co, Cu, Ni and W really gave oxides, but it gave the metal in 7. It was off by a mean 122 K (23% of the absolute temperature; +89 K with its sign) in 11 lowest reported temperatures of growth, most of all on the nitrides, against 79 K for guessing their median. In 11 temperatures of decomposition, many only bounds and none on Cu or Ni, it was off by 264 K (51%; +264 K), or 135 K (26%; +84 K) with graphite, against 66 K. Those figures count as 650 °C the 2 that didn't grow below that, and the 7 that didn't decompose (1 with graphite)."], "members": [{"member": "Co(CH2CHCH2)(CO)3", "note": "No temperature can be given in RPBE. Any metal from the precursor by itself grows at this compound face's rates, though it would soon cover the face, so such growth may be false. The precursor's carbon has no sink in the model's main runs, so any that stays shuts the face, and limits the growth by assumption. A lack of deposition by the precursor alone, or a window's upper end, is therefore no sign that it's stable. In the other limit, if its carbon can also become graphite with no barrier, which may be too easy, the precursor alone first goes on depositing at 250 °C in rev-vdW-DF2.", "rev-vdW-DF2": 523.0, "r²SCAN+rVV10": 498.0, "optB88-vdW": 573.0}, {"member": "Co(CO)3(NO)", "note": "No temperature can be given in rev-vdW-DF2, r²SCAN+rVV10, optB88-vdW and RPBE. The precursor's carbon has no sink in the model's main runs, so any that stays shuts the face, and limits the growth by assumption. A lack of deposition by the precursor alone, or a window's upper end, is therefore no sign that it's stable. In the other limit, if its carbon can also become graphite with no barrier, which may be too easy, the precursor alone still stops up to 650 °C in rev-vdW-DF2. Other residues, or fragments that don't reach bare C, can still shut the face, so that is no sign of stability either. Near or below the simulated amounts of O*, DFT's layers rebuild the face or react, so their saturation is unsure, and a real face may go on reacting."}, {"member": "Co(EtCp)2", "note": "No temperature can be given in RPBE. With shared crowding, none. Any metal from the precursor by itself grows at this compound face's rates, though it would soon cover the face, so such growth may be false. The precursor's carbon has no sink in the model's main runs, so any that stays shuts the face, and limits the growth by assumption. A lack of deposition by the precursor alone, or a window's upper end, is therefore no sign that it's stable. In the other limit, if its carbon can also become graphite with no barrier, which may be too easy, the precursor alone first goes on depositing at 350 °C in rev-vdW-DF2.", "optB88-vdW": 573.0}, {"member": "Co(Me-amd)2", "note": "With shared crowding, 573 K. Any metal from the precursor by itself grows at this compound face's rates, though it would soon cover the face, so such growth may be false. As the precursor lands, a ligand already lets go of much of its hold on the metal, so its binding includes that, and its first barriers aren't those of the whole molecule. Whether a search finds such a form is partly chance, and can make similar precursors' binding differ by over 2 eV. The precursor's carbon has no sink in the model's main runs, so any that stays shuts the face, and limits the growth by assumption. A lack of deposition by the precursor alone, or a window's upper end, is therefore no sign that it's stable. In the other limit, if its carbon can also become graphite with no barrier, which may be too easy, the precursor alone first goes on depositing at 250 °C in rev-vdW-DF2. Each functional takes free Co(Me-amd)2 at its own lowest spin, with 1 unpaired electron in rev-vdW-DF2, but 3 in r²SCAN+rVV10. On the face they all began from rev-vdW-DF2's spin, so one that favours another may bind it too weakly, by up to several tenths of an eV.", "rev-vdW-DF2": 523.0, "r²SCAN+rVV10": 448.0, "RPBE": 748.0}, {"member": "Co(acac)2", "note": "No temperature can be given in rev-vdW-DF2, r²SCAN+rVV10, optB88-vdW and RPBE. With shared crowding, 798 K. Any metal from the precursor by itself grows at this compound face's rates, though it would soon cover the face, so such growth may be false. The precursor's carbon has no sink in the model's main runs, so any that stays shuts the face, and limits the growth by assumption. A lack of deposition by the precursor alone, or a window's upper end, is therefore no sign that it's stable. In the other limit, if its carbon can also become graphite with no barrier, which may be too easy, the precursor alone still stops up to 650 °C in rev-vdW-DF2. Other residues, or fragments that don't reach bare C, can still shut the face, so that is no sign of stability either. Each functional takes free Co(acac)2 at its own lowest spin, with 1 unpaired electron in rev-vdW-DF2, but 3 in r²SCAN+rVV10. On the face they all began from rev-vdW-DF2's spin, so one that favours another may bind it too weakly, by up to several tenths of an eV. Near or below the simulated amounts of O*, DFT's layers rebuild the face or react, so their saturation is unsure, and a real face may go on reacting."}, {"member": "Co(acac)3", "note": "No temperature can be given in rev-vdW-DF2, r²SCAN+rVV10, optB88-vdW and RPBE. Any metal from the precursor by itself grows at this compound face's rates, though it would soon cover the face, so such growth may be false. The precursor's carbon has no sink in the model's main runs, so any that stays shuts the face, and limits the growth by assumption. A lack of deposition by the precursor alone, or a window's upper end, is therefore no sign that it's stable. In the other limit, if its carbon can also become graphite with no barrier, which may be too easy, the precursor alone still stops up to 650 °C in rev-vdW-DF2. Other residues, or fragments that don't reach bare C, can still shut the face, so that is no sign of stability either."}, {"member": "Co(iPr-amd)2", "note": "No temperature can be given in RPBE. Any metal from the precursor by itself grows at this compound face's rates, though it would soon cover the face, so such growth may be false. As the precursor lands, a ligand already lets go of much of its hold on the metal, so its binding includes that, and its first barriers aren't those of the whole molecule. Whether a search finds such a form is partly chance, and can make similar precursors' binding differ by over 2 eV. The precursor's carbon has no sink in the model's main runs, so any that stays shuts the face, and limits the growth by assumption. A lack of deposition by the precursor alone, or a window's upper end, is therefore no sign that it's stable. In the other limit, if its carbon can also become graphite with no barrier, which may be too easy, the precursor alone first goes on depositing at 250 °C in rev-vdW-DF2. Each functional takes free Co(iPr-amd)2 at its own lowest spin, with 1 unpaired electron in rev-vdW-DF2, but 3 in r²SCAN+rVV10 and 3 in RPBE. On the face they all began from rev-vdW-DF2's spin, so one that favours another may bind it too weakly, by up to several tenths of an eV. Near or below the simulated amounts of N*, DFT's layers rebuild the face or react, so their saturation is unsure, and a real face may go on reacting.", "rev-vdW-DF2": 523.0}, {"member": "Co(iPr-dad)2", "note": "No temperature can be given in rev-vdW-DF2, r²SCAN+rVV10 and RPBE. Any metal from the precursor by itself grows at this compound face's rates, though it would soon cover the face, so such growth may be false. The precursor's carbon has no sink in the model's main runs, so any that stays shuts the face, and limits the growth by assumption. A lack of deposition by the precursor alone, or a window's upper end, is therefore no sign that it's stable. In the other limit, if its carbon can also become graphite with no barrier, which may be too easy, the precursor alone still stops up to 650 °C in rev-vdW-DF2. Other residues, or fragments that don't reach bare C, can still shut the face, so that is no sign of stability either.", "optB88-vdW": 873.0}, {"member": "Co(tmeda)Cl2", "note": "Any metal from the precursor by itself grows at this compound face's rates, though it would soon cover the face, so such growth may be false. As the precursor lands, a ligand already lets go of much of its hold on the metal, so its binding includes that, and its first barriers aren't those of the whole molecule. Whether a search finds such a form is partly chance, and can make similar precursors' binding differ by over 2 eV. The precursor's carbon has no sink in the model's main runs, so any that stays shuts the face, and limits the growth by assumption. A lack of deposition by the precursor alone, or a window's upper end, is therefore no sign that it's stable. In the other limit, if its carbon can also become graphite with no barrier, which may be too easy, the precursor alone first goes on depositing at 450 °C in rev-vdW-DF2. Near or below the simulated amounts of Cl*, DFT's layers rebuild the face or react, so their saturation is unsure, and a real face may go on reacting.", "r²SCAN+rVV10": 748.0, "optB88-vdW": 773.0, "RPBE": 798.0}, {"member": "Co2(CO)8", "note": "Any metal from the precursor by itself grows at this compound face's rates, though it would soon cover the face, so such growth may be false. The precursor's carbon has no sink in the model's main runs, so any that stays shuts the face, and limits the growth by assumption. A lack of deposition by the precursor alone, or a window's upper end, is therefore no sign that it's stable. In the other limit, if its carbon can also become graphite with no barrier, which may be too easy, the precursor alone first goes on depositing at 275 °C in rev-vdW-DF2.", "r²SCAN+rVV10": 473.0}, {"member": "CoCp(CO)2", "note": "No temperature can be given in RPBE. With shared crowding, 673 K. Any metal from the precursor by itself grows at this compound face's rates, though it would soon cover the face, so such growth may be false. The precursor's carbon has no sink in the model's main runs, so any that stays shuts the face, and limits the growth by assumption. A lack of deposition by the precursor alone, or a window's upper end, is therefore no sign that it's stable. In the other limit, if its carbon can also become graphite with no barrier, which may be too easy, the precursor alone first goes on depositing at 375 °C in rev-vdW-DF2.", "rev-vdW-DF2": 648.0}]}, {"quantity": "the width of the film's window of self-limited growth up to 400 °C, in K (25 for each temperature in it)", "methods_and_checks": ["Our own mean-field simulations of thermal ALD on one face of the film, every 25 °C from 50 to 650 °C, with rate constants from plane-wave DFT: rev-vdW-DF2's structures and vibrations, and each functional's single points. The model has only the film's own surface and buries free carbon only where a quantity says so, so it can miss the decomposition that ends a real window. It assumes that by-products never return, so that an uphill cycle can run, that a dose of Si or B limits itself, and that just one layer of a compound film can react in a cycle, and mixes freely. It also assumes that H and a co-reactant's own species don't crowd the precursor's, though in DFT's layers they do. Many windows rest on that, so a note gives rev-vdW-DF2's value with shared crowding where it differs. Each cycle has its own list of steps, whose choice can change a carbon-bearing precursor's growth hundreds of times, and decide whether there is any. A full layer can jam, since a step's products need their whole size in it, which can give a false lack of growth. Growth can be very sensitive to those sizes: making one residue 7% smaller cut one cycle's a hundredfold, and giving fragments that differ only in H their own sizes, in place of one, moved some onsets by over 200 K, in several functionals alike. Growth counts as the film's where it's near its composition, the precursor doesn't go on depositing with its residues, and no one foreign solid stays favoured, with over one atom a nm² of its foreign elements on the face, through all the doses (in unlimited growth, the precursor's) of the last cycle, or of most of the last ones where they swing. One usually is after some dose, so a real film may be impure. Growth doesn't count as self-limited where a longer dose of the precursor, or of a co-reactant with Al or Zn, was found to raise the deposit steeply, to several layers. All four functionals put every checked deposition from a halide, a carbonyl or RuO4 too far uphill, by about half of its enthalpy's mean size, so a lack of growth, or etching, may be false even where they agree. This model missed our pass mark against published processes (70% of each outcome right, and temperatures within 50 K, better than guessing their median and 75% in order). So did an earlier version, whose cases guided its changes. It ran at its own doses, on flat faces, and is fitted to no case, but wasn't built blind to any. Growth counted, self-limited or not, at any temperature that the paper tried, unless one foreign solid stayed favoured. The figures are rev-vdW-DF2's. Its new cases are too few for a pass. Of 6 processes that grew the metal, it grew it in 3, but all of those are just old cases with one more dose. In 6 that grew an oxide or a nitride, it grew no metal, but nothing else either. For 7 precursors, its temperatures of decomposition were a mean 219 K from the published ones (42% of the absolute temperature; +162 K with its sign), or 120 K (23%; +40 K) if their carbon can become graphite, against 85 K for guessing their median. Many of the published ones are only upper bounds, and one is disputed. On the old cases, which are no test of the changes, it grew the metal in 19 of the 24 that did (RPBE in 4, and rev-vdW-DF2 in 2 if every adsorbate crowds every other), and wrongly in 3 of the 11 that didn't. It was off by 78 K (16%; +58 K) in 18 lowest reported temperatures of growth, against 47 K for guessing, and by 267 K (50%; +255 K) in 8 of decomposition, or 126 K (24%; +37 K) with graphite, against 86 K. Temperatures outside 50 to 650 °C count as those ends, and without graphite 9 of the 15 precursors didn't decompose below 650 °C. Most of the processes that grew the metal burn the ligands of Ru, Rh or Ir, and none confirms the model's growth from a chloride, or of a silicide or an aluminide. The model also missed our pass mark on published processes for Co, Cu, Ni, Pt, W and four nitrides, with no silicide or aluminide among them. They were listed beforehand, but the model was then changed after runs on closely related cycles, and a few weren't calculated. In rev-vdW-DF2 it grew the metal in 13 of 15 that did (7 if every adsorbate crowds every other, and 4 in RPBE), though two of those were only a Cu precursor's own decomposition. The count stayed at 13 until more of nitrogen's steps were added, which made it 14, but that came after these results had been seen, so the gain is no test. It grew the metal in just 2 of 12 more that had been set aside as poorer tests. It grew a conducting nitride in 2 of 10 that did, and only from 450 °C. Of 28 that gave an oxide, another nitride or nothing, it wrongly grew the conductor in 11 (4 with that crowding), and nothing in 14. With O₂ or O₃ as the only co-reactant, all 12 processes of Co, Cu, Ni and W really gave oxides, but it gave the metal in 7. It was off by a mean 122 K (23% of the absolute temperature; +89 K with its sign) in 11 lowest reported temperatures of growth, most of all on the nitrides, against 79 K for guessing their median. In 11 temperatures of decomposition, many only bounds and none on Cu or Ni, it was off by 264 K (51%; +264 K), or 135 K (26%; +84 K) with graphite, against 66 K. Those figures count as 650 °C the 2 that didn't grow below that, and the 7 that didn't decompose (1 with graphite)."], "members": [{"member": "Co(CH2CHCH2)(CO)3", "note": "Any metal from the precursor by itself grows at this compound face's rates, though it would soon cover the face, so such growth may be false. The precursor's carbon has no sink in the model's main runs, so any that stays shuts the face, and limits the growth by assumption. A lack of deposition by the precursor alone, or a window's upper end, is therefore no sign that it's stable. In the other limit, if its carbon can also become graphite with no barrier, which may be too easy, the precursor alone first goes on depositing at 250 °C in rev-vdW-DF2. In rev-vdW-DF2 at 400 °C a dose converts or removes nearly all of the main solid in the one layer within reach, so with a deeper reach it might go on.", "rev-vdW-DF2": 0.0, "r²SCAN+rVV10": 0.0, "optB88-vdW": 0.0, "RPBE": 0.0}, {"member": "Co(CO)3(NO)", "note": "The precursor's carbon has no sink in the model's main runs, so any that stays shuts the face, and limits the growth by assumption. A lack of deposition by the precursor alone, or a window's upper end, is therefore no sign that it's stable. In the other limit, if its carbon can also become graphite with no barrier, which may be too easy, the precursor alone still stops up to 650 °C in rev-vdW-DF2. Other residues, or fragments that don't reach bare C, can still shut the face, so that is no sign of stability either. Near or below the simulated amounts of O*, DFT's layers rebuild the face or react, so their saturation is unsure, and a real face may go on reacting.", "rev-vdW-DF2": 0.0, "r²SCAN+rVV10": 0.0, "optB88-vdW": 0.0, "RPBE": 0.0}, {"member": "Co(EtCp)2", "note": "Any metal from the precursor by itself grows at this compound face's rates, though it would soon cover the face, so such growth may be false. The precursor's carbon has no sink in the model's main runs, so any that stays shuts the face, and limits the growth by assumption. A lack of deposition by the precursor alone, or a window's upper end, is therefore no sign that it's stable. In the other limit, if its carbon can also become graphite with no barrier, which may be too easy, the precursor alone first goes on depositing at 350 °C in rev-vdW-DF2.", "rev-vdW-DF2": 0.0, "r²SCAN+rVV10": 0.0, "optB88-vdW": 0.0, "RPBE": 0.0}, {"member": "Co(Me-amd)2", "note": "Any metal from the precursor by itself grows at this compound face's rates, though it would soon cover the face, so such growth may be false. As the precursor lands, a ligand already lets go of much of its hold on the metal, so its binding includes that, and its first barriers aren't those of the whole molecule. Whether a search finds such a form is partly chance, and can make similar precursors' binding differ by over 2 eV. The precursor's carbon has no sink in the model's main runs, so any that stays shuts the face, and limits the growth by assumption. A lack of deposition by the precursor alone, or a window's upper end, is therefore no sign that it's stable. In the other limit, if its carbon can also become graphite with no barrier, which may be too easy, the precursor alone first goes on depositing at 250 °C in rev-vdW-DF2. Each functional takes free Co(Me-amd)2 at its own lowest spin, with 1 unpaired electron in rev-vdW-DF2, but 3 in r²SCAN+rVV10. On the face they all began from rev-vdW-DF2's spin, so one that favours another may bind it too weakly, by up to several tenths of an eV. At 200 °C in rev-vdW-DF2, where no growth is given, Co starts to deposit within 200 more cycles, though perhaps not as the pure film. A functional was run so long at one temperature at most, so growth may start late at others too. In rev-vdW-DF2 at 300 to 400 °C a dose converts or removes nearly all of the main solid in the one layer within reach, so with a deeper reach it might go on.", "rev-vdW-DF2": 0.0, "r²SCAN+rVV10": 0.0, "optB88-vdW": 50.0, "RPBE": 0.0}, {"member": "Co(acac)2", "note": "Any metal from the precursor by itself grows at this compound face's rates, though it would soon cover the face, so such growth may be false. The precursor's carbon has no sink in the model's main runs, so any that stays shuts the face, and limits the growth by assumption. A lack of deposition by the precursor alone, or a window's upper end, is therefore no sign that it's stable. In the other limit, if its carbon can also become graphite with no barrier, which may be too easy, the precursor alone still stops up to 650 °C in rev-vdW-DF2. Other residues, or fragments that don't reach bare C, can still shut the face, so that is no sign of stability either. Each functional takes free Co(acac)2 at its own lowest spin, with 1 unpaired electron in rev-vdW-DF2, but 3 in r²SCAN+rVV10. On the face they all began from rev-vdW-DF2's spin, so one that favours another may bind it too weakly, by up to several tenths of an eV. Near or below the simulated amounts of O*, DFT's layers rebuild the face or react, so their saturation is unsure, and a real face may go on reacting.", "rev-vdW-DF2": 0.0, "r²SCAN+rVV10": 0.0, "optB88-vdW": 0.0, "RPBE": 0.0}, {"member": "Co(acac)3", "note": "Any metal from the precursor by itself grows at this compound face's rates, though it would soon cover the face, so such growth may be false. The precursor's carbon has no sink in the model's main runs, so any that stays shuts the face, and limits the growth by assumption. A lack of deposition by the precursor alone, or a window's upper end, is therefore no sign that it's stable. In the other limit, if its carbon can also become graphite with no barrier, which may be too easy, the precursor alone still stops up to 650 °C in rev-vdW-DF2. Other residues, or fragments that don't reach bare C, can still shut the face, so that is no sign of stability either.", "rev-vdW-DF2": 0.0, "r²SCAN+rVV10": 0.0, "optB88-vdW": 0.0, "RPBE": 0.0}, {"member": "Co(iPr-amd)2", "note": "Any metal from the precursor by itself grows at this compound face's rates, though it would soon cover the face, so such growth may be false. As the precursor lands, a ligand already lets go of much of its hold on the metal, so its binding includes that, and its first barriers aren't those of the whole molecule. Whether a search finds such a form is partly chance, and can make similar precursors' binding differ by over 2 eV. The precursor's carbon has no sink in the model's main runs, so any that stays shuts the face, and limits the growth by assumption. A lack of deposition by the precursor alone, or a window's upper end, is therefore no sign that it's stable. In the other limit, if its carbon can also become graphite with no barrier, which may be too easy, the precursor alone first goes on depositing at 250 °C in rev-vdW-DF2. Each functional takes free Co(iPr-amd)2 at its own lowest spin, with 1 unpaired electron in rev-vdW-DF2, but 3 in r²SCAN+rVV10 and 3 in RPBE. On the face they all began from rev-vdW-DF2's spin, so one that favours another may bind it too weakly, by up to several tenths of an eV. Growth counts as self-limited at 325 to 375 °C in rev-vdW-DF2; 350 to 375 °C in optB88-vdW, though it's unlimited at a lower temperature. Only thresholds tell the two apart, so it may still rise in step with the dose. Near or below the simulated amounts of N*, DFT's layers rebuild the face or react, so their saturation is unsure, and a real face may go on reacting.", "rev-vdW-DF2": 0.0, "r²SCAN+rVV10": 0.0, "optB88-vdW": 0.0, "RPBE": 0.0}, {"member": "Co(iPr-dad)2", "note": "Any metal from the precursor by itself grows at this compound face's rates, though it would soon cover the face, so such growth may be false. The precursor's carbon has no sink in the model's main runs, so any that stays shuts the face, and limits the growth by assumption. A lack of deposition by the precursor alone, or a window's upper end, is therefore no sign that it's stable. In the other limit, if its carbon can also become graphite with no barrier, which may be too easy, the precursor alone still stops up to 650 °C in rev-vdW-DF2. Other residues, or fragments that don't reach bare C, can still shut the face, so that is no sign of stability either.", "rev-vdW-DF2": 0.0, "r²SCAN+rVV10": 0.0, "optB88-vdW": 0.0, "RPBE": 0.0}, {"member": "Co(tmeda)Cl2", "note": "Any metal from the precursor by itself grows at this compound face's rates, though it would soon cover the face, so such growth may be false. As the precursor lands, a ligand already lets go of much of its hold on the metal, so its binding includes that, and its first barriers aren't those of the whole molecule. Whether a search finds such a form is partly chance, and can make similar precursors' binding differ by over 2 eV. The precursor's carbon has no sink in the model's main runs, so any that stays shuts the face, and limits the growth by assumption. A lack of deposition by the precursor alone, or a window's upper end, is therefore no sign that it's stable. In the other limit, if its carbon can also become graphite with no barrier, which may be too easy, the precursor alone first goes on depositing at 450 °C in rev-vdW-DF2. In rev-vdW-DF2 at 275 to 400 °C a dose converts or removes nearly all of the main solid in the one layer within reach, so with a deeper reach it might go on. Near or below the simulated amounts of Cl*, DFT's layers rebuild the face or react, so their saturation is unsure, and a real face may go on reacting.", "rev-vdW-DF2": 150.0, "optB88-vdW": 150.0, "RPBE": 0.0}, {"member": "Co2(CO)8", "note": "Any metal from the precursor by itself grows at this compound face's rates, though it would soon cover the face, so such growth may be false. The precursor's carbon has no sink in the model's main runs, so any that stays shuts the face, and limits the growth by assumption. A lack of deposition by the precursor alone, or a window's upper end, is therefore no sign that it's stable. In the other limit, if its carbon can also become graphite with no barrier, which may be too easy, the precursor alone first goes on depositing at 275 °C in rev-vdW-DF2. In rev-vdW-DF2 at 375 °C a dose converts or removes nearly all of the main solid in the one layer within reach, so with a deeper reach it might go on.", "rev-vdW-DF2": 0.0, "r²SCAN+rVV10": 0.0, "optB88-vdW": 0.0, "RPBE": 0.0}, {"member": "CoCl2", "note": "With shared crowding, 0 K. At 275 °C rev-vdW-DF2 favours solid CoCl2 after CoCl2, by 0.06 eV an atom; and C after SiH3CH3, by 0.63 eV an atom. The model keeps such atoms on top, for another dose to remove, so a real film may be less pure, or that solid. For this halide the functionals may err downhill. rev-vdW-DF2's enthalpy of 1/2 [CoCl2]2(g) → Co(s) + Cl2(g) at 25 °C is 0.99 eV, 40% under ωB97M-V's 1.66 (which uses the metal's measured sublimation), and optB88-vdW's is near it. So their growth, above all by the precursor alone, may be false or begin too cold. Any metal from the precursor by itself grows at this compound face's rates, though it would soon cover the face, so such growth may be false. In rev-vdW-DF2 CoCl2's dose is over 10,000 times its vapour pressure at 50 to 225 °C, so it would probably just condense there. The model doesn't let it, so any growth there may be false. Growth counts as self-limited at 650 °C in r²SCAN+rVV10, though it's unlimited at a lower temperature. Only thresholds tell the two apart, so it may still rise in step with the dose. In rev-vdW-DF2 at 200 to 400 °C a dose converts or removes nearly all of the main solid in the one layer within reach, so with a deeper reach it might go on. Near or below the simulated amounts of Cl*, DFT's layers rebuild the face or react, so their saturation is unsure, and a real face may go on reacting.", "r²SCAN+rVV10": 50.0, "RPBE": 0.0}, {"member": "CoCp(CO)2", "note": "Any metal from the precursor by itself grows at this compound face's rates, though it would soon cover the face, so such growth may be false. The precursor's carbon has no sink in the model's main runs, so any that stays shuts the face, and limits the growth by assumption. A lack of deposition by the precursor alone, or a window's upper end, is therefore no sign that it's stable. In the other limit, if its carbon can also become graphite with no barrier, which may be too easy, the precursor alone first goes on depositing at 375 °C in rev-vdW-DF2.", "rev-vdW-DF2": 0.0, "r²SCAN+rVV10": 0.0, "optB88-vdW": 0.0, "RPBE": 0.0}, {"member": "CoH(PF3)4", "note": "Any metal from the precursor by itself grows at this compound face's rates, though it would soon cover the face, so such growth may be false. Growth counts as self-limited at 425 to 600 °C in optB88-vdW, though it's unlimited at a lower temperature. Only thresholds tell the two apart, so it may still rise in step with the dose.", "rev-vdW-DF2": 0.0, "r²SCAN+rVV10": 0.0, "optB88-vdW": 0.0, "RPBE": 0.0}]}]}